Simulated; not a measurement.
{"series": "Adsorption of oxidants on GaN(10-10), with one OH on each top Ga and one H on each top N", "what_changes": "the oxidant", "about": "These values are gathered from the members' own records, and the series may have further members that aren't given here. A pair of members is compared in the methods that have both. The methods disagree on it if two put it in opposite orders, each by more than any stated margin, and it's otherwise too close to tell if one is within that margin. Signs are counted likewise. A percentage is null where the mean size is within the margin. Agreement between methods doesn't show that they're right.", "quantities": [{"quantity": "adsorption energy, in eV", "methods_and_checks": ["Plane-wave PAW DFT, with one adsorbate in a periodic slab's cell. A learned potential proposed the poses, r²SCAN+rVV10 relaxed the best, and the other functionals took its lowest structure, which they relaxed again on metals and left as it was elsewhere, so another form may be lower in them. Each value is for the lowest structure found in which the adsorbate stays whole, counted from the clean slab and the free adsorbate, and is negative for binding. A member that reacted in every start, or in effect in its lowest structure, is missing. Reactions weren't searched for and no barrier was calculated, so a member with no remark on a lower product may be only metastable too. Members can also differ in their cell, as each one's coverage shows, and unlike surfaces in their slab's thickness and in how fully they're ended."], "members": [{"member": "H2O", "note": "1.0 per nm²; hydrogen-bonded; its class is unchecked against measurements", "r²SCAN+rVV10": -0.68, "rev-vdW-DF2": -0.61, "RPBE-D3": -0.53, "HSE06-D3": -0.62, "ωB97M-V": -0.63}, {"member": "O2", "note": "1.0 per nm²; no bond to the surface; its class is unchecked against measurements", "r²SCAN+rVV10": -0.18, "rev-vdW-DF2": -0.12, "RPBE-D3": -0.12, "HSE06-D3": -0.12, "ωB97M-V": -0.16}, {"member": "O3", "note": "1.0 per nm²; hydrogen-bonded; its class is unchecked against measurements", "r²SCAN+rVV10": -0.49, "rev-vdW-DF2": -0.39, "RPBE-D3": -0.35, "HSE06-D3": -0.27, "ωB97M-V": -0.35}], "agreement": {"margin": 0.05, "all methods": {"on_each_member's_sign": {"agree": 3, "disagree": 0}, "on_each_pair's_order": {"agree": 3, "disagree": 0}}, "rev-vdW-DF2 against r²SCAN+rVV10": {"on_each_member's_sign": {"agree": 3, "disagree": 0}, "on_each_pair's_order": {"agree": 3, "disagree": 0}, "mean_difference": 0.0767, "mean_absolute_difference_as_percent_of_the_mean_size": 17.0, "mean_absolute_difference_in_changes_between_members_as_percent_of_their_mean_size": 8.0}, "RPBE-D3 against r²SCAN+rVV10": {"on_each_member's_sign": {"agree": 3, "disagree": 0}, "on_each_pair's_order": {"agree": 3, "disagree": 0}, "mean_difference": 0.117, "mean_absolute_difference_as_percent_of_the_mean_size": 25.9, "mean_absolute_difference_in_changes_between_members_as_percent_of_their_mean_size": 18.0}, "HSE06-D3 against r²SCAN+rVV10": {"on_each_member's_sign": {"agree": 3, "disagree": 0}, "on_each_pair's_order": {"agree": 3, "disagree": 0}, "mean_difference": 0.113, "mean_absolute_difference_as_percent_of_the_mean_size": 25.2, "mean_absolute_difference_in_changes_between_members_as_percent_of_their_mean_size": 32.0}, "ωB97M-V against r²SCAN+rVV10": {"on_each_member's_sign": {"agree": 3, "disagree": 0}, "on_each_pair's_order": {"agree": 3, "disagree": 0}, "mean_difference": 0.07, "mean_absolute_difference_as_percent_of_the_mean_size": 15.6, "mean_absolute_difference_in_changes_between_members_as_percent_of_their_mean_size": 24.0}}}]}